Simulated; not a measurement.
{"material": "perovskite CaTiO₃ with 2 Na for Ca and 2 Nb for Ti in 8 formula units, with its cations in a quasi-random order, stress-free", "wanted": "its energy against competing phases", "series": ["perovskite ATiO₃ with 2 Na for A and 2 Nb for Ti in 8 formula units, with its cations in a quasi-random order, stress-free: A changes", "perovskite CaTiO₃ with 2 Na for Ca and 2 M for Ti in 8 formula units, with its cations in a quasi-random order, stress-free: M changes", "perovskite CaTiO₃ with 2 Na for Ca in 8 formula units, made neutral, with its cations in a quasi-random order, stress-free: what makes it neutral changes", "perovskite CaTiO₃ with 2 M for Ca and 2 Nb for Ti in 8 formula units, with its cations in a quasi-random order, stress-free: M changes", "perovskite CaTiO₃ with n times 1 Na for Ca and 1 Nb for Ti, with its cations in a quasi-random order, stress-free: the share changes"], "method": "Plane-wave PAW DFT in VASP 6.6.1 (a patched build, r10), at 0 K and without spin, in a neutral periodic cell, Ca₆Na₂Ti₆Nb₂O₂₄. It has a cutoff of 600 eV, mostly the GW potentials, a correction for Pulay stress, and 8 k-points, moved a quarter of a step off Γ. Its cations' order is the one in that cell whose pair correlations are nearest to a random alloy's. The learned potential PET-MAD searched for distortions from 34 shaken starts, and PBEsol relaxed its lowest 3 minima and went on from the lowest. As the cell repeats, its added Na and Nb atoms form endless rows of sites under 4 Å apart. Each functional relaxed the atoms and the lattice itself, and went on downhill wherever a vibration at Γ was unstable, alone or with a strain, whose stiffness was taken from the learned potential. So only distortions with this cell's period were tried. Each other phase has its own search and relaxations, in a cell and on a k-mesh of its own. HSE06's energies are for the r²SCAN+rVV10 structures, as PBEsol's on a fine k-mesh plus the hybrid's change from it on a coarse one.", "definitions": "A formula unit is that of the undoped host, CaTiO₃, with its share of any added or missing atoms. Energies have no zero-point or thermal part, and no surfaces. A cell's framework is the bonds of the cations on Ti's sites, up to 1.3 times each one's mean length. The cell counts as its phase while it keeps most of the ideal framework's bonds, gains few others, and keeps roughly its shape, so it may be tilted, distorted, or rebuilt around a dopant. Coordinations are Hoppe's effective ones. Other compounds of these elements, which weren't tried, may lie lower.", "known_errors": ["These energies have no check against measurements for such oxides.", "In four cases, finer k-meshes moved these energies by up to 1.5 meV per formula unit (6% of that difference), and HSE06's by up to 4 meV (1% of that one).", "A doped cell is one arrangement, and not an average over them. So the arrangement, and the cell's shape, can decide the sign of a change, and of a trend with the share.", "The learned potential slightly favours polar forms. Of the first 135 cells that were searched again from another seed, two ended lower, by 1 and 4 meV per formula unit. "], "a_formula_unit_could_split_into": {"perovskite CaTiO₃": 0.75, "perovskite NaNbO₃": 0.25}, "its energy over the compounds into which it could split, in meV per formula unit": {"r²SCAN+rVV10": 33.3, "PBEsol": 29.9, "LDA": 31.2, "HSE06": 30.0, "methods_agree_on_the_sign": "yes"}, "each_phase_in_r²SCAN+rVV10": {"perovskite": {"space_group": "P1", "a_b_c_A": [3.843, 3.823, 3.826], "volume_per_formula_unit_A3": 56.21, "mean_bond_A_and_coordination": {"Na": [2.512, 7.1], "Ca": [2.461, 7.7], "Ti": [1.948, 5.7], "Nb": [1.971, 5.8]}, "framework's_bonds": {"ideal": 48, "lost": 0, "new": 0}, "largest_shift_from_an_ideal_site_A": 0.54, "HSE06_gap_eV": 3.94}, "perovskite CaTiO₃": {"space_group": "Pnma", "a_b_c_A": [3.813, 3.813, 3.802], "volume_per_formula_unit_A3": 55.25, "mean_bond_A_and_coordination": {"Ca": [2.462, 7.7], "Ti": [1.953, 6.0]}, "framework's_bonds": {"ideal": 24, "lost": 0, "new": 0}, "largest_shift_from_an_ideal_site_A": 0.44, "HSE06_gap_eV": 3.97}, "perovskite NaNbO₃": {"space_group": "Cc", "a_b_c_A": [3.897, 3.897, 3.894], "volume_per_formula_unit_A3": 59.13, "mean_bond_A_and_coordination": {"Na": [2.442, 6.3], "Nb": [1.959, 5.4]}, "framework's_bonds": {"ideal": 24, "lost": 0, "new": 0}, "largest_shift_from_an_ideal_site_A": 0.4, "HSE06_gap_eV": 4.3}}, "run_times": ["a search with the learned potential PET-MAD, 3 runs (20 to 40 atoms): 82 to 179 s each on 16 vCPUs (AMD EPYC, Intel Xeon).", "PBEsol relaxation in VASP, 4 runs (40 atoms): 296 to 441 s each on 32 vCPUs (AMD EPYC).", "PBEsol forces on displaced atoms in VASP, 13 runs (40 atoms): 1,222 to 2,004 s each on 32 vCPUs (AMD EPYC, Intel Xeon).", "r²SCAN+rVV10 relaxation in VASP, 2 runs (40 atoms): 1,060 to 1,228 s each on 32 vCPUs (AMD EPYC, Intel Xeon).", "PBEsol permittivity and Born charges by perturbation theory in VASP, 2 runs (40 atoms): 1,624 to 2,140 s each on 32 vCPUs (AMD EPYC).", "r²SCAN+rVV10 forces on displaced atoms in VASP, 8 runs (40 atoms): 659 to 1,298 s each on 32 vCPUs (AMD EPYC, Intel Xeon).", "r²SCAN+rVV10 forces on a crystal that slides across the grid in VASP, 5 runs (20 to 40 atoms): 368 to 1,873 s each on 16 vCPUs (Intel Xeon).", "r²SCAN+rVV10 relaxation under constant forces in VASP, 5 runs (40 atoms): 1,192 to 1,550 s each on 32 vCPUs (AMD EPYC, Intel Xeon).", "r²SCAN+rVV10 levels on a fine mesh in VASP (40 atoms): 576 s on 32 vCPUs (Intel Xeon).", "PBEsol relaxation under constant forces in VASP, 2 runs (40 atoms): 455 to 465 s each on 32 vCPUs (AMD EPYC).", "PBEsol levels on a fine mesh in VASP, 2 runs (40 atoms): 348 to 818 s each on 32 vCPUs (AMD EPYC, Intel Xeon).", "LDA relaxation in VASP (40 atoms): 497 s on 32 vCPUs (AMD EPYC).", "LDA forces on displaced atoms in VASP, 4 runs (40 atoms): 300 to 1,250 s each on 32 vCPUs (AMD EPYC).", "LDA permittivity and Born charges by perturbation theory in VASP (40 atoms): 2,706 s on 32 vCPUs (Intel Xeon).", "LDA relaxation under constant forces in VASP, 2 runs (40 atoms): 338 to 380 s each on 32 vCPUs (AMD EPYC).", "LDA levels on a fine mesh in VASP (40 atoms): 696 s on 32 vCPUs (AMD EPYC).", "HSE06 single point in VASP, 3 runs (20 to 40 atoms): 344 to 1,175 s each on 32 vCPUs (AMD EPYC, Intel Xeon).", "dielectric-dependent hybrid single point in VASP (40 atoms): 726 s on 32 vCPUs (AMD EPYC).", "PBEsol relaxation in VASP, 6 runs (20 atoms): 103 to 179 s each on 16 vCPUs (AMD EPYC, Intel Xeon).", "PBEsol forces on displaced atoms in VASP, 4 runs (20 atoms): 582 to 839 s each on 16 vCPUs (AMD EPYC).", "r²SCAN+rVV10 relaxation in VASP, 3 runs (20 atoms): 574 to 1,272 s each on 16 vCPUs (AMD EPYC).", "PBEsol permittivity and Born charges by perturbation theory in VASP, 2 runs (20 atoms): 672 to 872 s each on 16 vCPUs (AMD EPYC).", "r²SCAN+rVV10 forces on displaced atoms in VASP, 7 runs (20 atoms): 474 to 1,066 s each on 16 vCPUs (AMD EPYC, Intel Xeon).", "LDA relaxation in VASP, 2 runs (20 atoms): 141 to 279 s each on 16 vCPUs (AMD EPYC).", "LDA forces on displaced atoms in VASP, 3 runs (20 atoms): 151 to 623 s each on 16 vCPUs (AMD EPYC).", "PBEsol levels on a fine mesh in VASP, 2 runs (20 atoms): 107 to 190 s each on 16 vCPUs (AMD EPYC, Intel Xeon)."]}